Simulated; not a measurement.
{"reaction": "B(CH3)3 + F → B(CH2)(CH3)2 + HF", "what": "Abstraction in the gas: F takes H from C.", "about": "One reaction of two uncharged molecules in the gas. The first is a precursor for atomic layer or chemical vapour deposition, a fragment of one or the product of its earlier exchanges, and the other a co-reactant, etchant, by-product or radical that it may meet. Such reactions run where doses overlap, and are only analogues of those on a surface. The reaction was listed by rule, so the same pair may react faster in another way, and its molecules may never have been made. Each is taken as a monomer, though some, such as BH3 and many of Al's, dimerise. Formulas show which atoms are joined, and no multiple bonds.", "method": {"program": "PySCF 2.15.1, in Gaussian basis sets with density fitting. Elements beyond Kr have scalar-relativistic core potentials, and lighter ones no relativity.", "search": "The learned potential OrbMol-v2 searched each molecule's shapes, conformers and spins. It sought the path from random guesses with the bonds half made, and by drawing the free molecules together, and followed each saddle down on both sides. Isomers of one complex are taken to interconvert freely.", "structures": "The lowest few forms of each molecule and the lowest path's saddles were relaxed in ωB97X-D3(BJ), in def2-TZVP with def2-SVP on C and H. So were that path's intermediates, and the reactants' complex and the deepest one where the potential binds them by over 34 kJ/mol, in one whole spin. That functional also gave the harmonic vibrations (by finite differences), the dipoles, the Mayer bond orders and the Hirshfeld charges, whose free atoms are spherical, spin-restricted Hartree–Fock ones.", "energies": "Single points on those structures in def2-TZVPD, with no counterpoise correction. ωB97M-V is the main method, and each molecule has the spin that is lowest in it. Open shells are unrestricted, and so is a singlet saddle, pair's complex or molecule with a partly filled d shell, where ωB97X-D3(BJ) finds that lower. Those states were tested for stability only in that functional, from which the others start. The d⁰ molecules of Cr, Ru and Os were tested too, unless a doubt says otherwise, but are taken as open shells only where all four functionals prefer that by 8 kJ/mol or more, since exact exchange favours it. Other singlet molecules are restricted and untested. r²SCAN has no exact exchange, and usually puts barriers too low. Spin–orbit coupling is left out, but for the levels of free O, OH and halogen atoms, which are from separate first-order PBE0 runs in our DFT code.", "CCSD(T)": "On restricted Hartree–Fock orbitals with a frozen core, in def2-TZVPP, plus MP2's change on going to def2-QZVPP. It isn't extrapolated to a complete basis. Transition metals' outer s and p shells, and the d shells of Ga to Br and In to I, are correlated in these valence bases with no counterpoise correction, which overbinds their saddles and complexes (by up to 26 kJ/mol, or 39%, in a few tests in MP2).", "thermal_terms": "Ideal gases at 1 bar, of rigid rotors with unscaled harmonic vibrations, each in one conformer. The entropy of modes under about 100 cm⁻¹ is damped by Grimme's formula. All the methods share these terms.", "rates": "Transition-state theory from the free reactants over each saddle, with Eckart's tunnelling. That is in series with their meeting, as hard spheres 5 Å across, and with the products' parting, by detailed balance with such a meeting (or for a single product, with its falling apart at kT/h). They're forward rates, in the limit of high pressure, with any complex in a steady state. An error of 10 kJ/mol changes one eightfold at 300 °C. The shared entropies' error can be tenfold too, and isn't in the spread."}, "known_errors": ["Against measurements on small molecules, ωB97M-V missed three of our five marks. Its reaction enthalpies are off by 7 kJ/mol on average (8%) in 27 cases with no transition metal, which passed, and by 20 (24%) in 14 with one, which missed. Its 16 rates of abstraction are off threefold on average, which passed. Its 12 other rates are off twentyfold, and their changes between like cases by 106%, which missed. The worst are its only two of transition metals: Ti(NMe2)4 with NH3 is ten million times too slow, for no known reason, and Fe(CO)4 with H2, which changes spin, 20,000 times too fast. Its 20 activation energies are off by 7 kJ/mol (42%), which missed. In that order CCSD(T), which lacks that Ti case, is off by 6%, 16%, elevenfold, eightfold and 21%. Four more cases have no calculated rate. Nearly all the rates are of silanes and germanes, and none is of Mo, W, Ru, Rh or Ir, nor of an exchange between centres, a silylation, an addition to an oxo or a transfer of O.", "In 47 random cases with a rate, most of them small, a separate search from other random starts gave one over ten times higher in 1 (2%), by 300,000 times, and over ten times lower in 2.", "DFT refines only the potential's lowest saddle for a stage, unless that fails. "], "molecules": {"B(CH3)3": {"spin": "singlet", "reacting_bonds": ["C–H 1.11 Å, order 0.91"], "charges_e": ["C -0.22"], "dipole_D": 0.02, "symmetry_number": 6}, "F": {"spin": "doublet", "dipole_D": 0.0, "symmetry_number": 1}, "B(CH2)(CH3)2": {"spin": "doublet", "dipole_D": 0.38, "symmetry_number": 2}, "HF": {"spin": "singlet", "reacting_bonds": ["F–H 0.93 Å, order 0.97"], "charges_e": ["F -0.22"], "dipole_D": 1.9, "symmetry_number": 1}}, "reaction_enthalpy_at_298_K_kJ_mol": {"ωB97M-V": -159.9, "PW6B95-D3(BJ)": -159.8, "PBE0-D3(BJ)": -159.3, "r²SCAN-D4": -169.2, "CCSD(T)": -165.9, "range": "9.9 kJ/mol, 6% of their mean size", "signs": "agree"}, "of_which_zero_point_kJ_mol": -7.8, "reaction_entropy_at_298_K_J_mol_K": 23.1, "ωB97M-V_reaction_free_energy_at_1_bar_kJ_mol": {"100 °C": -168.9, "200 °C": -172.0, "300 °C": -175.1, "400 °C": -178.4}, "paths": [{"whole_spin": "doublet", "tries": 76, "path": "The lowest found. A lower one may exist.", "stages": [{"no_saddle_in_DFT": "On the potential the free reactants can fall together into the products' complex with no barrier. ωB97X-D3(BJ) single points at 19 places on that approach, from +2 to -150 kJ/mol over those molecules in their lowest spins, rise by 5 kJ/mol, so there may be a barrier of up to about that, but a search from their top found no saddle of this reaction."}]}], "rates": {"no_saddle": "The methods enter only by the reaction's free energy, so their agreement says nothing of the rate's error.", "°C": [100, 200, 300, 400], "log10_rate_constant_cm3_per_molecule_and_s": {"hard spheres": [-9.2, -9.2, -9.1, -9.1]}, "ωB97M-V_log10_chance_per_collision": [0.0, 0.0, 0.0, 0.0], "ωB97M-V_limited_at_300_°C_by": "the reactants' meeting, so this is only a ceiling, and the need to line up can make the real rate far lower"}, "doubts": ["Some of these results are doubtful; see the notes after them."], "notes_on_the_results": {"doubts": ["A stage of the doublet path has no saddle in DFT, and its rate takes that stage to be no bottleneck."]}, "run_times": ["search over shapes, conformers and spins, with the learned potential OrbMol-v2, 3 runs (2 to 13 atoms): 12 to 24 s each on 4 vCPUs (AMD EPYC, Intel Xeon).", "ωB97X-D3(BJ) relaxations and vibrations, and single points in four functionals, in PySCF, 4 runs (1 to 13 atoms): 7 to 278 s each on 4 vCPUs (AMD EPYC, Intel Xeon).", "search for a reaction's path, with the learned potential OrbMol-v2 (14 atoms): 317 s on 16 vCPUs (AMD EPYC).", "ωB97X-D3(BJ) single points along a path, and a saddle search from its top, in PySCF (14 atoms): 2,933 s on 4 vCPUs (Intel Xeon).", "CCSD(T) in a triple-zeta basis, and MP2 in that and a quadruple-zeta one, in PySCF, 2 runs (12 to 13 atoms): 343 to 561 s each on 8 vCPUs (AMD EPYC).", "CCSD(T) in a triple-zeta basis, and MP2 in that and a quadruple-zeta one, in PySCF, 2 runs (1 to 2 atoms): 4 to 5 s each on 4 vCPUs (AMD EPYC, Intel Xeon)."]}